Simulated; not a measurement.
{"property": "local vibrational modes of a defect", "host": "α-quartz SiO₂", "formula": "SiO2", "defect": "As on a site of Si paired with an interstitial H", "symbol": "As_Si–H_i", "charge": "0", "space_group_of_the_host": "P3_221", "series": ["Local modes of an interstitial H paired with another defect, in α-quartz SiO₂", "Local modes of As_Si–H_i in α-quartz SiO₂, by charge", "Local modes of As_Si–H_i(0) across hosts"], "method": "Every value is calculated by DFT, and not measured, in the plane-wave PAW program VASP 6.6.1, and is in the meta-GGA r²SCAN unless it's under another method's name. The cell has 72 sites, on the lattice of r²SCAN in our DFT code, with one mean-value k-point, a cutoff of 500 eV and the PAW files As_GW, H_GW, O_GW_new and Si. Each run began with a rough one in PBEsol. The form and spin that it starts from were the lowest at this charge in HSE06, in a search of many sites, shapes and spins in our DFT code, on an earlier build, in which this charge is stable for some Fermi levels. That leaves out states whose carrier spreads into the host's bands. Such a search misses a lower form in about 4% of cases. r²SCAN relaxed that start, and moved the light atom (H#1) by ±0.02 Å along three axes. The other force constants began as the perfect supercell's in r²SCAN, with guessed springs for new bonds. Those that a local mode needs were then calculated, by further moves along it, until at least 95% of it lay along calculated moves. That analysis is by our own code. To compare methods, the screened hybrid HSE06 and the GGAs PBEsol and RPBE were each set to relax the defect in that cell, and to move it there along the highest of those modes, up to three (only the highest of a degenerate set), allowing for a small change in their shape. All keep that one lattice. Each method's own would change its values. A stretch's anharmonic levels solve Schrödinger's equation on r²SCAN's curve along that mode alone. That leaves out its coupling to bends, rotation and the neighbours' own motion, which matters most for H between two atoms or in a strong hydrogen bond. There is no dispersion term, spin–orbit coupling, temperature or zero-point expansion of the lattice.", "lab_check": "For modes of H, r²SCAN passed a check against 43 measured lines, mostly stretches, in Si, Ge, III–V and II–VI compounds and oxides. Taking the anharmonic fundamental where one is given, it was 3.3% off on average and 12% at worst, and its changes between defects in one host were 15% off, with the right sign in all 61 that were over 3%. Ten of those stretches have only a harmonic value, which was 5% too high on average. With the same anharmonic shifts, HSE06 was about 4% off (mostly too high), PBEsol 6% (mostly too low) and RPBE 3%. Over both H and heavier atoms, 45 isotope shifts were 4.6% off. Most of the measured lines were read in abstracts, reviews and tables, and no mode in a gap of the host's bands was among them.", "known_error": "In 95 defects in oxides, nitrides and other crystals with wide gaps, a cell of about twice this size changed local modes by 0.5% on average and 2.6% at most, but for one that relaxed otherwise. A 2×2×2 k-mesh changed those of about 120 defects by 0.2% on average and 3% at most. Harder PAW files at 950 eV changed 115 defects' modes by 0.5% on average and 7% at most. Moving every atom changed three defects' by at most 0.2%. A mode near a band's edge can count as local in one cell and not in another, and one can be missed if it's weakly localised, above all in a gap, or if it lies mostly on a displaced neighbour. Under 1,000 cm⁻¹ HSE06's values, which come from its forces, are now and then rough. ", "definitions": "A local mode here lies outside the perfect crystal's phonon bands (over 1% above their top, or in a gap and 2.5% clear of them), and has at least 30% of its kinetic energy on the light atoms and their neighbours. The defect's other atoms may have modes of their own, which are given apart, and only where they were calculated and lie over 2% above the bands. The point group is that of the atoms within about 3 Å of the defect, to 0.05 Å. Modes that it makes degenerate are given as one, at their mean, since the cell's shape and its k-points can split them, and can lower the point group too. Wavenumbers are harmonic unless they're called anharmonic, and are for each element's commonest isotope. Whether a mode shows in infrared absorption or Raman scattering isn't calculated. A light atom's force constants and own wavenumbers are with every other atom held, along its three principal axes, and aren't lines of a spectrum. Its quartiles are those of the wavenumbers among which its kinetic energy along that axis is shared once all atoms move. Inside the host's bands these are rough, since they rest mostly on the perfect crystal's force constants, and are no sharp lines. A small v is a vacancy.", "notes": ["HSE06 has no value for a mode that may mix strongly with others in that method, or that it found unstable.", "RPBE has no value for a mode that may mix strongly with others in that method, or that it found unstable."], "structure_in_r²SCAN": {"shape": "One As lies between the sites, with 3 O at 1.78 Å. One H lies between the sites, with 1 O at 0.97 Å. A 4-fold site of Si is empty, 1.50 Å from the As and 1.33 Å from the H. Those two atoms are 2.68 Å apart.", "point_group": "C1", "atoms_Å": {"H#1": "0.000 0.000 0.000", "O#2": "0.261 0.556 -0.751", "As#3": "0.741 -2.501 0.622", "O#4": "-0.532 -1.321 1.001", "Si#5": "1.562 -3.502 -1.920", "O#6": "0.569 -2.464 -1.152", "Si#7": "-0.820 0.896 -1.884", "O#8": "2.058 -1.299 0.703"}, "largest_force_left_eV/Å": 0.009}, "electrons_in_r²SCAN": {"net_spin_μB": 0, "least_gap_within_one_spin_at_the_k_point_eV": 6.11, "energies_of_other_net_spins_above_it_unrelaxed_eV": {"2 μB": 5.46}}, "top_of_the_host's_phonon_bands_in_r²SCAN": "1226 cm⁻¹, from the force constants of a perfect cell of 144 sites. Those lack the long-range field of the longest longitudinal optical waves, which may lie higher, or in a gap. Without that field a gap among the optical bands can also close, and a mode in it then isn't listed.", "local_modes": [{"r²SCAN_wavenumber_cm⁻¹": 3581, "degeneracy": 1, "lies": "192% above the host's phonon bands", "motion": "It mainly stretches O#2–H#1.", "shares_of_its_kinetic_energy": {"H#1": 0.94, "O#2": 0.06}, "moves_for_a_longest_of_1": {"H#1": "-0.23 -0.57 0.79", "O#2": "0.01 0.04 -0.05"}, "changes_of_bonds_with_those_moves": {"H#1–O#2": 1.06}, "direction_of_H#1's_move": "38° from the c axis", "isotopes_in_r²SCAN": [{"change": "D in place of H at H#1", "wavenumber_cm⁻¹": 2610, "shift_cm⁻¹": -971.5, "ratio_of_H's_to_D's": 1.372}, {"change": "¹⁸O in place of ¹⁶O at O#2", "wavenumber_cm⁻¹": 3569, "shift_cm⁻¹": -11.9}], "anharmonic_in_r²SCAN": {"fundamental_cm⁻¹": 3354, "change_from_the_harmonic_%": -6.3, "first_overtone_cm⁻¹": 6463, "fundamental_with_D_cm⁻¹": 2491, "ratio_of_H's_to_D's": 1.347, "change_in_O#2–H#1_in_Å_and_energy_in_eV": ["-0.253 2.962", "-0.127 0.503", "0.000 0.000", "0.127 0.263", "0.253 0.778", "0.380 1.301", "0.507 1.727"], "notes": ["Of the terms that are left out, the neighbours' giving way to its mean pull would by itself lower it by roughly 2%."]}, "by_method_cm⁻¹": {"r²SCAN": 3581, "HSE06": 3643, "PBEsol": 3328, "RPBE": 3480}, "methods'_range_as_%_of_their_mean": 9.0}, {"r²SCAN_wavenumber_cm⁻¹": 1014, "degeneracy": 1, "lies": "in the gap between the host's phonon bands, from 861 to 1062 cm⁻¹", "shares_of_its_kinetic_energy": {"O#2": 0.33, "Si#7": 0.3, "H#1": 0.26}, "moves_for_a_longest_of_1": {"H#1": "-0.90 0.16 -0.40", "O#2": "-0.13 0.10 -0.23", "O#4": "0.04 -0.03 0.00", "Si#7": "0.10 -0.08 0.16"}, "direction_of_H#1's_move": "66° from the c axis", "isotopes_in_r²SCAN": [{"change": "D in place of H at H#1", "wavenumber_cm⁻¹": 985, "shift_cm⁻¹": -29.2, "ratio_of_H's_to_D's": 1.03}], "by_method_cm⁻¹": {"r²SCAN": 1014, "HSE06": 1030, "PBEsol": 1015, "RPBE": 1001}, "methods'_range_as_%_of_their_mean": 2.8}, {"r²SCAN_wavenumber_cm⁻¹": 920, "degeneracy": 1, "lies": "in the gap between the host's phonon bands, from 861 to 1062 cm⁻¹", "shares_of_its_kinetic_energy": {"O#6": 0.26, "H#1": 0.25, "Si#5": 0.15, "O#2": 0.12, "Si#7": 0.07, "O#8": 0.04}, "moves_for_a_longest_of_1": {"H#1": "-0.96 -0.04 -0.29", "O#2": "0.16 0.01 0.08", "Si#5": "-0.09 0.09 0.08", "O#6": "0.14 -0.15 -0.16", "Si#7": "-0.10 -0.02 -0.03", "O#8": "-0.06 0.03 -0.07"}, "direction_of_H#1's_move": "73° from the c axis", "isotopes_in_r²SCAN": [{"change": "D in place of H at H#1", "wavenumber_cm⁻¹": 916, "shift_cm⁻¹": -4.7, "ratio_of_H's_to_D's": 1.005}], "by_method_cm⁻¹": {"r²SCAN": 920, "PBEsol": 912}, "methods'_range_as_%_of_their_mean": 0.9}, {"r²SCAN_wavenumber_cm⁻¹": 910, "degeneracy": 1, "lies": "in the gap between the host's phonon bands, from 861 to 1062 cm⁻¹, but so near them that the longest longitudinal optical waves, which the cell lacks, may reach it", "shares_of_its_kinetic_energy": {"H#1": 0.27, "O#6": 0.17, "Si#5": 0.12, "O#2": 0.11, "O#8": 0.1, "Si#7": 0.06}, "moves_for_a_longest_of_1": {"H#1": "-0.96 -0.02 -0.29", "O#2": "0.15 0.01 0.06", "O#4": "-0.05 0.01 0.03", "Si#5": "0.06 -0.09 -0.07", "O#6": "-0.11 0.12 0.11", "Si#7": "-0.09 -0.02 -0.02", "O#8": "0.12 0.01 0.09"}, "direction_of_H#1's_move": "73° from the c axis", "isotopes_in_r²SCAN": [{"change": "D in place of H at H#1", "no_value": "It then mixes with other modes, or no longer counts as local."}]}], "light_atoms_in_r²SCAN": [{"atom": "H#1", "neighbours_Å": {"O#2": 0.97}, "nearest_N_O_or_F_that_it_faces": "O#4, at 1.74 Å from it and 2.69 Å from O#2, with an angle of 164° at the H", "principal_axes": [{"axis": "-0.23 -0.57 0.79", "force_constant_eV/Å²": 44.7, "own_wavenumber_cm⁻¹": 3475, "quartiles_cm⁻¹": [3580, 3580, 3580]}, {"axis": "-0.97 0.04 -0.25", "force_constant_eV/Å²": 2.93, "own_wavenumber_cm⁻¹": 890, "quartiles_cm⁻¹": [910, 920, 1010]}, {"axis": "-0.11 0.82 0.56", "force_constant_eV/Å²": 1.53, "own_wavenumber_cm⁻¹": 642, "quartiles_cm⁻¹": [620, 640, 670]}], "harmonic_zero_point_energy_saved_by_D_meV": 88}], "bonds_by_method_Å": {"H#1–O#2": {"r²SCAN": 0.97, "HSE06": 0.967, "PBEsol": 0.99, "RPBE": 0.978}, "H#1···O#4": {"r²SCAN": 1.741, "HSE06": 1.733, "PBEsol": 1.666, "RPBE": 1.737}}, "host_crystal": {"primitive_cell_Å": ["4.9192 0.0000 0.0000", "-2.4596 4.2602 0.0000", "0.0000 0.0000 5.4160"], "supercell_matrices": {"72 sites": [[-1, -2, -1], [1, 2, -1], [2, 0, -1]]}}, "run_times": ["r²SCAN relaxation, force constants and local modes, in VASP, in the small cell (73 atoms): 1,987 s on 16 vCPUs (AMD EPYC).", "HSE06 relaxation and displacements, in VASP, in the small cell (73 atoms): 2,683 s on 16 vCPUs (Intel Xeon).", "PBEsol relaxation and displacements, in VASP, in the small cell (73 atoms): 524 s on 16 vCPUs (AMD EPYC).", "RPBE relaxation and displacements, in VASP, in the small cell (73 atoms): 376 s on 16 vCPUs (Intel Xeon).", "r²SCAN single point at another spin, in VASP, in the small cell (73 atoms): 137 s on 16 vCPUs (Intel Xeon)."]}